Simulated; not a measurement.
{"material": "R3m BaTiO₃(11-20) on Pnma SrTa₂O₆(100)", "family": "junctions of semiconductors and insulators", "design": {"substrate": "SrTa2O6", "film": "BaTiO3 R3m", "fit": 1}, "method": "One abrupt interface between two stoichiometric slabs in vacuum, at 0 K, with the film strained to the substrate. Indices are on the axes of each space group's standard setting. Each crystal was relaxed beforehand in r²SCAN+rVV10 in VASP. The learned potential PET-MAD ranked its faces and endings, and with D3 chose the arrangement, and but for magnetic metals and some other magnets set the film's thinning and inner displacements and each slab's far face, which DFT holds as they are. r²SCAN+rVV10 in our DFT code (PAW, 480 eV, dipole correction) relaxed up to 6 Å on each side of the interface, and the same atoms of each slab alone, for up to three pairs of endings. The values are those of the pair with the highest work of separation less the cost of its two cuts, which is the potential's less what the bare slabs gain in DFT. Band edges are those of the unstrained bulk crystals in HSE06, plus any spin–orbit shift from r²SCAN in VASP, lined up by the atoms' potentials in each slab's middle, and followed to the interface along any field there.", "check_against_measurements": {"summary": "The valence offsets were compared with published measurements on 103 pairs, whatever face was measured, and the conduction offsets on 40, many of them derived from measured gaps. They were 0.91 and 0.93 eV off (root mean square). Half of the valence offsets were within 0.38 eV, but 19 missed by over 1 eV, and the worst by 3.9 eV. Sorted afterwards, those with a face that is said to be made neutral by a partly filled plane, or with a warning of a field, did no better than predicting no change, and those with a gap of over 6 eV were about 1.2 eV off. The work and the dipole are unchecked. About a fifth of the library was added after this comparison: most of its magnets, ordered alloys and semimetals, every crystal of over 24 atoms, and those with Pr, Nd or a noble gas.", "properties": {"valence offset": {"bar": "missed, with a mean error in a change of 0.92 eV, against a bar of 0.35 and 1.76 for predicting no change", "least_change_taken_as_resolved": "0.95 eV"}, "conduction offset": {"bar": "missed, with a mean error in a change of 0.70 eV, against a bar of 0.35 and 1.42 for predicting no change", "least_change_taken_as_resolved": "0.95 eV"}}}, "warnings": ["Only those faces of SrTa₂O₆ that have small cells were tried, so it may have one of lower energy.", "Nothing tests how far the two crystals would react in time, or whether this interface could be grown. Other faces, endings or oxygen contents can give very different values."], "caution": "Some of these results are doubtful; see the notes after them.", "substrate": {"formula": "SrTa2O6", "space_group": "Pnma", "lattice_lengths_A": [11.004, 7.622, 5.608], "face": "(100)", "cells_in_the_ending": 1, "outer_planes_before_relaxing": "SrO₂, Ta₂O₂ at 1.3 Å, O₂ at 2.1 Å, O₂ at 2.9 Å", "on_the_relaxed_bare_face": "each element's outermost atom lies at a depth of 0.0 Å for O, 0.4 Å for Sr and 1.6 Å for Ta", "hse06_gap_eV": 4.8, "r2scan_rvv10_gap_without_spin_orbit_coupling_eV": 3.81, "spin_orbit_coupling_included": true, "bare_ionisation_energy_eV": 7.84, "bare_electron_affinity_eV": 3.03}, "film": {"formula": "BaTiO3", "space_group": "R3m", "lattice_lengths_A": [5.654, 5.654, 6.944], "face": "(11-20)", "cells_in_the_ending": 1, "outer_planes_before_relaxing": "O, BaTiO at 1.4 Å, O₂ at 2.8 Å (the cut goes through a plane of O₂, and leaves it partly filled, with O)", "on_the_relaxed_bare_face": "each element's outermost atom lies at a depth of 0.0 Å for O, 1.1 Å for Ba and 1.2 Å for Ti", "note": "The lattice lengths are the unstrained crystal's, and the bare levels the strained film's.", "hse06_gap_eV": 3.67, "r2scan_rvv10_gap_without_spin_orbit_coupling_eV": 2.6, "spin_orbit_coupling_included": true, "bare_ionisation_energy_eV": 7.27, "bare_electron_affinity_eV": 3.61}, "fit": "2 cells of BaTiO₃(11-20) on 1 of SrTa₂O₆(100), with [1-102] along [001], in 42.7 Å² and 142 atoms; the film is strained by −1.0% and −4.8% in the plane and +2.2% along its normal", "values": {"valence_offset_eV": 0.39, "conduction_offset_eV": -0.74, "work_of_separation_J_per_m2": 2.46, "shortest_distance_across_A": 2.13, "interface_dipole_eV": -0.17, "alignment": "straddling (type I), with the lower conduction edge in BaTiO₃ and the higher valence edge in BaTiO₃"}, "standard_errors": {}, "definitions": {"valence_offset_eV": "The film's valence edge less the substrate's.", "conduction_offset_eV": "The film's conduction edge less the substrate's.", "work_of_separation_J_per_m2": "The energy to part the interface into two relaxed slabs, with the film still strained.", "shortest_distance_across_A": "The shortest distance between an atom of the substrate and one of the film.", "interface_dipole_eV": "How far joining raises the film's levels against the substrate's, from where a common vacuum level puts them."}, "search": ["the learned potential PET-MAD, with D3's dispersion, relaxed 32 placings, and has a work of separation of 2.50 J/m² for this one", "SrTa₂O₆ ends, before relaxing and in one cell of its face, in SrO₂, Ta₂O₂ at 1.3 Å, O₂ at 2.1 Å, O₂ at 2.9 Å", "BaTiO₃ ends, before relaxing and in one cell of its face, in O, BaTiO at 1.4 Å, O₂ at 2.8 Å (the cut goes through a plane of O₂, and leaves it partly filled, with O)"], "other_endings": [], "bonding": "shortest distance across 2.13 Å (O–Ta, the film's atom first); contacts within 1.17 times their covalent radii and 0.7 Å of both atoms' shortest: O–Ta 4.7 per nm² at 2.13 Å, Ti–O 4.7 per nm² at 2.19 Å, O–Sr 7.0 per nm² at 2.57–2.59 Å, Ba–O 14.0 per nm² at 2.76–3.03 Å", "structure": {"cell_A": [[5.608, 0.0, 0.0], [0.0, 7.622, 0.0], [0.0, 0.0, 56.0]], "symbols": "O O Sr O Ta Ta O O O O O O Ta Ta O Sr O O O O Sr O Ta Ta O O O O O O Ta Ta O Sr O O O O Sr O Ta Ta O O O O O O Ta Ta O Sr O O O O Sr O Ta Ta O O O O O O Ta Ta O Sr O O O Ba Ti O O O Ba Ti O O O Ba Ti O O O Ba Ti O O O Ba Ti O O O Ba Ti O O O Ba Ti O O O Ba Ti O O O Ba Ti O O O Ba Ti O O O Ba Ti O O O Ba Ti O O O Ba Ti O O O Ba Ti O O", "substrate_atoms": 72, "positions_from_the_learned_potential_A": [[3.25, 0.17, 7.05], [3.26, 3.65, 7.05], [4.84, 1.91, 7.44], [1.99, 5.72, 8.49], [2.43, 7.59, 8.64], [2.44, 3.85, 8.64], [2.75, 1.91, 9.0], [0.53, 3.45, 9.02], [0.52, 0.36, 9.02], [3.59, 4.26, 10.11], [3.59, 7.18, 10.11], [0.25, 5.72, 10.77], [5.37, 0.01, 10.78], [5.37, 3.79, 10.78], [4.87, 1.91, 10.95], [2.58, 5.72, 11.98], [1.22, 0.27, 12.08], [1.22, 3.55, 12.08], [4.38, 7.36, 12.61], [4.38, 4.08, 12.61], [3.02, 1.91, 12.78], [0.79, 5.72, 13.78], [0.21, 7.59, 13.92], [0.21, 3.84, 13.92], [5.43, 1.91, 13.96], [2.02, 3.43, 14.69], [2.02, 0.38, 14.69], [4.83, 4.19, 15.51], [4.83, 7.24, 15.51], [2.62, 5.72, 16.23], [3.02, 0.03, 16.28], [3.02, 3.78, 16.28], [3.59, 1.91, 16.42], [0.21, 5.72, 17.41], [1.58, 0.26, 17.58], [1.58, 3.55, 17.58], [4.03, 7.36, 18.11], [4.03, 4.08, 18.11], [5.39, 1.91, 18.28], [2.01, 5.72, 19.28], [2.59, 7.59, 19.42], [2.59, 3.84, 19.42], [2.99, 1.91, 19.47], [0.78, 3.43, 20.19], [0.78, 0.38, 20.19], [3.59, 4.19, 21.01], [3.59, 7.24, 21.01], [0.18, 5.72, 21.74], [5.4, 0.03, 21.78], [5.4, 3.78, 21.78], [4.82, 1.91, 21.92], [2.59, 5.72, 22.92], [1.22, 0.26, 23.09], [1.22, 3.55, 23.09], [4.36, 7.36, 23.59], [4.36, 4.07, 23.59], [3.01, 1.9, 23.88], [0.76, 5.71, 24.86], [0.18, 7.6, 24.9], [0.18, 3.82, 24.9], [5.46, 1.9, 24.88], [1.91, 3.48, 25.88], [1.91, 0.33, 25.88], [4.64, 4.08, 26.37], [4.64, 7.35, 26.37], [2.8, 5.72, 27.48], [2.96, 0.06, 27.47], [2.96, 3.75, 27.46], [3.39, 1.9, 27.66], [0.2, 5.72, 27.82], [1.61, 0.04, 28.84], [1.61, 3.77, 28.84], [4.33, 0.0, 48.95], [2.94, 1.91, 47.86], [5.53, 0.0, 47.69], [0.36, 1.91, 47.83], [4.41, 0.0, 46.28], [1.66, 0.01, 46.3], [0.14, 1.9, 44.82], [2.85, 7.62, 44.87], [3.04, 1.91, 44.86], [1.62, 0.01, 43.44], [4.43, 0.01, 43.38], [2.94, 1.9, 41.96], [0.06, 7.6, 41.96], [0.22, 1.91, 41.96], [4.43, 0.01, 40.55], [1.62, 0.01, 40.49], [0.13, 1.9, 39.07], [2.87, 7.6, 39.07], [3.02, 1.91, 39.07], [1.62, 0.01, 37.66], [4.43, 0.01, 37.6], [2.94, 1.9, 36.18], [0.06, 7.6, 36.18], [0.22, 1.91, 36.18], [4.42, 7.62, 34.78], [1.61, 0.0, 34.7], [0.13, 1.9, 33.29], [2.86, 0.0, 33.3], [3.05, 1.9, 33.3], [1.62, 0.02, 31.89], [4.43, 7.61, 31.8], [2.92, 1.9, 30.41], [0.04, 0.02, 30.39], [0.19, 1.9, 30.43], [4.37, 7.47, 29.04], [4.33, 3.82, 48.95], [2.94, 5.72, 47.86], [5.53, 3.82, 47.69], [0.36, 5.72, 47.83], [4.41, 3.81, 46.28], [1.66, 3.82, 46.3], [0.14, 5.72, 44.82], [2.85, 3.81, 44.87], [3.04, 5.72, 44.86], [1.62, 3.82, 43.44], [4.43, 3.82, 43.38], [2.94, 5.71, 41.96], [0.06, 3.79, 41.96], [0.22, 5.72, 41.96], [4.43, 3.82, 40.55], [1.62, 3.82, 40.49], [0.13, 5.71, 39.07], [2.87, 3.79, 39.07], [3.02, 5.72, 39.07], [1.62, 3.82, 37.66], [4.43, 3.82, 37.6], [2.94, 5.71, 36.18], [0.06, 3.79, 36.18], [0.22, 5.72, 36.18], [4.42, 3.81, 34.78], [1.61, 3.81, 34.7], [0.13, 5.71, 33.28], [2.86, 3.8, 33.3], [3.03, 5.72, 33.29], [1.63, 3.79, 31.89], [4.43, 3.82, 31.81], [2.92, 5.71, 30.47], [0.04, 3.78, 30.38], [0.3, 5.72, 30.4], [4.37, 3.96, 29.04]], "relaxed_positions_A": [[3.25, 0.17, 7.05], [3.26, 3.65, 7.05], [4.84, 1.91, 7.44], [1.99, 5.72, 8.49], [2.43, 7.59, 8.64], [2.44, 3.85, 8.64], [2.75, 1.91, 9.0], [0.53, 3.45, 9.02], [0.52, 0.36, 9.02], [3.59, 4.26, 10.11], [3.59, 7.18, 10.11], [0.25, 5.72, 10.77], [5.37, 0.01, 10.78], [5.37, 3.79, 10.78], [4.87, 1.91, 10.95], [2.58, 5.72, 11.98], [1.22, 0.27, 12.08], [1.22, 3.55, 12.08], [4.38, 7.36, 12.61], [4.38, 4.08, 12.61], [3.02, 1.91, 12.78], [0.79, 5.72, 13.78], [0.21, 7.59, 13.92], [0.21, 3.84, 13.92], [5.43, 1.91, 13.96], [2.02, 3.43, 14.69], [2.02, 0.38, 14.69], [4.83, 4.19, 15.51], [4.83, 7.24, 15.51], [2.62, 5.72, 16.23], [3.02, 0.03, 16.28], [3.02, 3.78, 16.28], [3.59, 1.91, 16.42], [0.21, 5.72, 17.41], [1.58, 0.26, 17.58], [1.58, 3.55, 17.58], [4.03, 7.36, 18.11], [4.03, 4.08, 18.11], [5.39, 1.91, 18.28], [2.01, 5.72, 19.28], [2.59, 7.59, 19.42], [2.59, 3.84, 19.42], [2.99, 1.91, 19.47], [0.78, 3.43, 20.19], [0.78, 0.38, 20.19], [3.59, 4.19, 21.01], [3.59, 7.24, 21.01], [0.18, 5.72, 21.74], [5.4, 0.03, 21.78], [5.4, 3.78, 21.78], [4.82, 1.91, 21.92], [2.59, 5.72, 22.92], [1.22, 0.26, 23.09], [1.22, 3.55, 23.09], [4.37, 7.36, 23.59], [4.37, 4.08, 23.59], [3.01, 1.91, 23.84], [0.76, 5.72, 24.88], [0.18, 7.61, 24.9], [0.18, 3.82, 24.9], [5.43, 1.91, 24.89], [1.92, 3.47, 25.87], [1.92, 0.34, 25.87], [4.65, 4.09, 26.37], [4.65, 7.34, 26.37], [2.78, 5.72, 27.45], [2.97, 0.05, 27.46], [2.97, 3.76, 27.46], [3.39, 1.9, 27.66], [0.21, 5.72, 27.82], [1.62, 0.04, 28.85], [1.62, 3.77, 28.85], [4.34, 0.01, 48.95], [2.95, 1.91, 47.86], [5.54, 0.01, 47.69], [0.37, 1.91, 47.82], [4.42, 0.01, 46.27], [1.67, 0.01, 46.29], [0.15, 1.91, 44.81], [2.86, 7.62, 44.86], [3.05, 1.91, 44.85], [1.63, 0.01, 43.43], [4.43, 0.01, 43.37], [2.95, 1.9, 41.95], [0.07, 7.61, 41.95], [0.23, 1.91, 41.96], [4.43, 0.01, 40.54], [1.63, 0.01, 40.48], [0.14, 1.9, 39.06], [2.88, 7.61, 39.06], [3.03, 1.91, 39.07], [1.63, 0.01, 37.66], [4.43, 0.01, 37.59], [2.95, 1.9, 36.18], [0.07, 7.61, 36.17], [0.23, 1.91, 36.18], [4.43, 7.62, 34.77], [1.62, 0.0, 34.7], [0.14, 1.9, 33.29], [2.87, 0.0, 33.3], [3.05, 1.9, 33.3], [1.63, 0.02, 31.88], [4.44, 7.61, 31.8], [2.93, 1.9, 30.4], [0.05, 0.02, 30.38], [0.19, 1.9, 30.42], [4.38, 7.45, 29.04], [4.34, 3.82, 48.95], [2.95, 5.72, 47.86], [5.54, 3.82, 47.69], [0.37, 5.72, 47.82], [4.42, 3.82, 46.27], [1.67, 3.82, 46.29], [0.15, 5.72, 44.81], [2.86, 3.81, 44.86], [3.05, 5.72, 44.85], [1.63, 3.82, 43.43], [4.43, 3.82, 43.37], [2.95, 5.71, 41.95], [0.07, 3.8, 41.95], [0.23, 5.72, 41.96], [4.43, 3.82, 40.54], [1.63, 3.82, 40.48], [0.14, 5.71, 39.06], [2.88, 3.8, 39.06], [3.03, 5.72, 39.07], [1.63, 3.82, 37.66], [4.43, 3.82, 37.59], [2.95, 5.71, 36.18], [0.07, 3.8, 36.17], [0.23, 5.72, 36.18], [4.43, 3.81, 34.77], [1.62, 3.81, 34.7], [0.14, 5.71, 33.28], [2.87, 3.81, 33.29], [3.03, 5.72, 33.29], [1.63, 3.78, 31.88], [4.44, 3.82, 31.8], [2.93, 5.72, 30.47], [0.05, 3.79, 30.38], [0.3, 5.72, 30.4], [4.38, 3.98, 29.04]], "largest_force_eV_per_A": 0.01}, "notes_on_the_results": {"warnings": ["The slab of BaTiO₃ carries a field, by which its levels are put 0.24 eV lower at the interface than in its middle. The values are less sure for that.", "In the slab of BaTiO₃, the elements' potentials have shifted from the bulk's by amounts that differ by 0.29 eV, and their mean places its edges.", "BaTiO₃'s bare levels, and so the dipole, are those of its partly filled plane, and may be far from a real surface's. So may the line-up, where the crystals hardly bond."]}, "run_times": ["structure search with the learned potential PET-MAD and D3 (142 atoms): 340 s on 16 vCPUs (AMD EPYC).", "r²SCAN+rVV10 potentials and edges of a bulk crystal in our DFT code, 2 runs (5 to 36 atoms): 8 to 10 s each on 16 vCPUs (AMD EPYC, Intel Xeon).", "HSE06 band edges of a bulk crystal in our DFT code (36 atoms): 20 s on 60 vCPUs (AMD EPYC).", "HSE06 band edges of a bulk crystal in our DFT code (5 atoms): 6 s on 16 vCPUs (AMD EPYC).", "r²SCAN+rVV10 relaxation of a slab in our DFT code, 3 runs (70 to 142 atoms): 48 to 417 s each on 16 vCPUs (AMD EPYC).", "r²SCAN+rVV10 single point of a slab in our DFT code, 3 runs (70 to 142 atoms): 41 to 193 s each on 16 vCPUs (AMD EPYC)."]}